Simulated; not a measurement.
{"what": "One Ar atom of 25 eV hits bare Si(100), with buckled dimers (p(2×2)), after adding 10.2 Cl per nm², along the normal, as an ion from a plasma would", "aimed_at": "point 2 of an evenly scattered sequence", "series": "Other records change one of the energy, the projectile, the angle, the aim and the surface.", "method": "Born–Oppenheimer dynamics on r²SCAN forces from plane-wave PAW DFT in VASP, at a cutoff of 400 eV, with the PAW files Si_GW, H_GW, Cl_h and Ar_GW, the Γ point, Gaussian smearing of 0.08 eV and no dipole correction. Our script moved the atoms by velocity Verlet, with a varying time step. The slab was relaxed in r²SCAN, to forces of 0.03 eV/Å, and starts at rest, with no thermal or zero-point motion. The Ar arrives as a neutral atom with 25 eV far from the surface, and stands for an ion that has been neutralised on its way in. The atoms at the slab's back are on weak springs, with friction and a mass of at least 16 daltons, so that they take up the shock as a deep solid would. Atoms over 6.1 Å to the side of the first contact have a weaker friction, which takes up what would have spread sideways, unless the projectile has touched them or they're off their sites. Spin-polarised states are tried as atoms come loose. They're also tried every 70 steps while a bond is broken. If a trial's state is lower, and the atom or group that gains the moment is loose, that gets the difference back as motion, having been pulled back by too high a state. Otherwise the difference is lost. Whatever comes clear of the slab is taken out of the cell, and its energy is corrected for the rest of its way by calculating it and the slab apart. The run ends 60 fs after the last atom had 1 eV or was on its way out, or at a limit of time or steps. It goes on for up to 510 fs after the hardest collision while a halogen, or a projectile heavier than He, is driven in and most of the energy is potential, since it may then rebound. If a bond has changed, an atom other than H is over 2 Å from its place, or the slab has gained or lost an atom, it's then relaxed with its back held, which is a sudden quench.", "surface": "The slab was cut from the bulk crystal, with 7 atomic layers and an H-capped back. The lowest 2 layers and their H are held. The p(2×2) buckling stands in for the real face's closely related c(4×2). The modified layer is the lowest of 11,095 structures that a search on learned potentials tried, of which r²SCAN+rVV10 in our DFT code relaxed and ranked the best. It needn't be the form that a plasma leaves. For this impact it was repeated sideways, to 2 times the area and thickened by 2.7 Å of its crystal. The cell is Si₁₄₄Cl₂₄H₃₂, over 236 Å², and 15.7 Å thick. Here only 64 atoms count as its back, and the rest are free. Before the impact, as judged by distance, 24 of the cell's 24 Cl atoms are already bonded to the host (as 14 SiCl, 2 SiCl₂ and 2 SiCl₃).", "known_errors": "This is one trajectory, and no yield or mean. The first collision changes smoothly with the aim and the energy, but what leaves and what damage stays can change wholly with a shift of a few tenths of an Å, as a real surface's vibrations would bring. The surface is undamaged, where one under a plasma is soon disordered. The electrons stay in their ground state, so an ion's neutralisation energy and any heating of the electrons are left out. Along the part of its path that lies no more than 1 Å outside the slab, Lindhard and Scharff's formula puts the projectile's loss to them at 2.6 eV (11% of its energy), which is only a rough guide for so slow an atom. The usual cells' sizes and frictions were tested with the learned potential NEP89 and a ZBL repulsion, on 780 impacts of Ar at 25 to 75 eV on 13 surfaces, against cells of about 800 to 1,500 atoms, which for the amorphous ones were wider but no deeper. The projectile's fate was the same in 97%, and the energy that it kept differed by a mean 0.4% of the impact's. Where either cell lost an atom off its top, both lost as many in about 70%. The counts of broken bonds differed by 28% of their mean. This sort of impact hasn't been checked against measurements.", "depths": "Depths count down from the host's top, which is the highest atom of its own elements in the slab at rest, outside any loose molecule, and are negative above that. Bonds are judged by distance.", "first_atoms_near_the_line_of_flight_in_r²SCAN": [{"atom": "Cl", "depth_Å": 1.09, "off_the_line_by_Å": 1.95, "bonded_to": "1 Si", "its_shortest_bond_Å": 2.06, "Bader_charge_e": -0.73}, {"atom": "Si", "depth_Å": 4.34, "off_the_line_by_Å": 1.75, "bonded_to": "3 Si and 1 Cl", "its_shortest_bond_Å": 2.06, "Bader_charge_e": 0.54}, {"atom": "Si", "depth_Å": 5.61, "off_the_line_by_Å": 0.7, "bonded_to": "4 Si", "its_shortest_bond_Å": 2.33}, {"atom": "Si", "depth_Å": 6.88, "off_the_line_by_Å": 1.33, "bonded_to": "4 Si", "its_shortest_bond_Å": 2.33}], "outcome_in_r²SCAN": "The Ar is reflected, and keeps 2.45 eV (9.8% of its energy). Nothing else leaves within 524 fs. Once relaxed, atoms of the slab that have moved by over 1 Å: 2 Si and 1 Cl (the deepest began 4.3 Å beneath the host's top). The furthest move is 1.49 Å. Bonds between its remaining atoms that are broken: 2 Si–Si. New ones: 2 Si–Si (2.37 to 2.43 Å).", "the_trajectory_in_r²SCAN": {"fs": 524, "steps": 202, "the_projectile's_greatest_depth_Å": 4.5, "its_closest_approaches_Å": {"Cl": 2.15, "Si": 1.82}, "falls_to_a_lower_electronic_state": ["0.08 eV at 131 fs"], "what_came_clear": [{"what": "Ar", "through": "the top", "clear_after_fs": 464, "kinetic_energy_far_away_eV": 2.45, "degrees_from_the_normal": 24, "turned_by_degrees": 156, "cost_of_the_rest_of_its_way_when_taken_out_eV": 0.03}], "greatest_kinetic_energy_of_one_of_the_slab's_atoms_eV": {"Si": {"in_the_trajectory": 3.29, "from_a_head-on_collision_of_two_free_atoms": 24.24}, "Cl": {"in_the_trajectory": 1.65, "from_a_head-on_collision_of_two_free_atoms": 24.91}}, "where_the_energy_is_at_the_end_eV": {"the_motion_of_all_that_left": 2.45, "the_motion_of_all_that_stayed": 6.75, "potential_energy": 9.12, "taken_up_by_friction": 6.69, "lost_in_changes_of_electronic_state": 0.08, "lost_by_the_total's_error": -0.09}, "some_steps": {"columns": ["fs", "the projectile's depth, Å", "its kinetic energy, eV", "its nearest atom, Å", "the slab's kinetic energy, eV", "the potential energy, eV"], "rows": [[1.2, -2.05, 25.03, "Cl 3.70", 0.0, -0.03], [7.1, -1.4, 24.97, "Cl 3.17", 0.0, 0.04], [13.0, -0.75, 24.43, "Cl 2.69", 0.0, 0.59], [19.1, -0.11, 22.42, "Cl 2.32", 0.08, 2.53], [25.5, 0.54, 19.28, "Cl 2.15", 0.74, 5.04], [32.4, 1.17, 18.4, "Cl 2.28", 2.33, 4.32], [39.2, 1.8, 18.79, "Cl 2.60", 3.39, 2.88], [46.1, 2.41, 17.47, "Cl 2.31", 3.9, 3.7], [68.2, 3.99, 4.83, "Si 1.84", 6.43, 13.86], [76.8, 4.28, 1.62, "Si 1.92", 9.1, 14.38], [233.4, 3.83, 0.4, "Cl 2.81", 8.51, 14.52], [380.4, 1.52, 2.21, "Cl 2.99", 8.19, 10.46], [452.4, -0.75, 2.49, "Cl 3.91", 6.84, 10.35], [494.4, null, null, null, 7.21, 9.21]]}}, "the_hardest_collision": {"about": "The step with the greatest force on the projectile, before anything had left. Its potential energy counts from the slab at rest and the projectile far away, and is a single point in each method on r²SCAN's structures. ", "fs": 68.2, "depth_Å": 3.99, "nearest_atom": "Si", "distance_Å": 1.84, "r²SCAN_force_eV_per_Å": 13.2, "the_projectile's_kinetic_energy_eV": 4.83, "potential_energy_eV": {"r²SCAN": 13.86, "r²SCAN+rVV10": 13.62, "PBEsol": 12.47, "RPBE": 14.35}, "the_methods'_spread": "1.88 eV, which is 8% of the impact's energy"}, "afterwards": {"about": "The slab was relaxed in r²SCAN to forces of 0.07 eV/Å, which can leave a few tenths of an eV of strain. The lasting energy is that of this slab, and of each atom or group that was taken out, relaxed and at rest, over the untouched slab's and the free projectile's. The other methods' are single points on r²SCAN's structures. One k-point couples the damage to its periodic images, so each method's value includes +0.14 eV, by which a shifted 2×2 mesh changes r²SCAN's on the same structures.", "lasting_energy_eV (negative is downhill)": {"r²SCAN": 0.93, "r²SCAN+rVV10": 0.91, "PBEsol": 0.78, "RPBE": 1.12}, "methods_on_its_sign": "they agree", "starting_places_with_no_like_atom_within_1_Å": "2 Si and 1 Cl", "the_furthest_moves_of_over_1_Å": ["Si from 2.61 -1.39 -2.83 to 1.63 -0.69 -3.71", "Si from 0.94 -2.13 -4.27 to 1.73 -2.95 -3.48", "Cl from 2.02 -0.47 -1.08 to 1.10 0.12 -1.89"]}, "starting_structure": {"about": "36 atoms at and beneath the first contact, relaxed in r²SCAN. All places are in Cartesian Å, with x and y from the aim, and z from the host's top. The line of flight crosses x = y = 0 at z = 3.02.", "cell": [[10.872, 10.872, 0.0], [-10.872, 10.872, 0.0], [0.0, 0.0, 29.7]], "r²SCAN_gap_on_these_k-points_eV": 1.4, "atoms": ["Cl 2.21 -3.36 1.03", "Cl 5.21 -2.24 0.57", "Si 3.93 -3.72 0.00", "Cl 1.02 4.81 -0.66", "Cl 1.02 -6.06 -0.66", "Cl 2.02 -0.47 -1.08", "Cl -3.07 4.76 -1.07", "Cl -0.59 1.86 -1.09", "Cl -4.83 1.07 -1.21", "Cl 6.04 1.07 -1.21", "Cl -0.90 -2.95 -1.24", "Cl 3.74 3.22 -1.95", "Si 3.32 -3.73 -2.31", "Cl -4.48 -2.57 -2.42", "Si 1.47 -5.27 -2.52", "Si 1.47 5.60 -2.52", "Si 5.07 1.89 -2.82", "Si -5.80 1.89 -2.82", "Si 2.61 -1.39 -2.83", "Si -0.75 2.65 -2.99", "Si -2.60 4.21 -3.00", "Cl -2.49 -0.40 -3.03", "Si -0.24 -3.73 -3.03", "Si 1.08 3.68 -4.05", "Si 3.74 0.40 -4.06", "Si -4.38 3.24 -4.17", "Si 0.94 -2.13 -4.27", "Si -1.78 -4.88 -4.30", "Si -1.52 0.86 -4.34", "Si 2.40 2.03 -5.31", "Si -0.27 -0.65 -5.61", "Si 2.42 -3.40 -5.65", "Si -3.07 -3.49 -5.64", "Si -3.06 1.99 -5.67", "Si 1.11 0.73 -6.88", "Si -1.68 -2.05 -6.90"]}, "run_times": ["r²SCAN relaxation in VASP (200 atoms): 1,520 s on 32 vCPUs (AMD EPYC).", "single points of a free atom or molecule in VASP, in several spin states (r²SCAN) (1 atoms): 32 s on 16 vCPUs (AMD EPYC).", "a leg of a r²SCAN trajectory in VASP, 7 runs (201 atoms): 1,501 to 7,524 s each on 32 vCPUs (AMD EPYC, Intel Xeon).", "single points in VASP (r²SCAN, r²SCAN+rVV10, PBEsol, RPBE), 3 runs (200 to 201 atoms): 510 to 760 s each on 32 vCPUs (AMD EPYC, Intel Xeon).", "single points of a free atom or molecule in VASP, in several spin states (r²SCAN, r²SCAN+rVV10, PBEsol, RPBE) (1 atoms): 54 s on 16 vCPUs (AMD EPYC).", "r²SCAN relaxation in VASP, after an impact (200 atoms): 3,088 s on 32 vCPUs (Intel Xeon).", "single point in VASP (r²SCAN), 2 runs (200 atoms): 723 to 782 s each on 32 vCPUs (AMD EPYC, Intel Xeon).", "r²SCAN single point in VASP, with Bader's charges by critic2 (200 atoms): 354 s on 32 vCPUs (Intel Xeon)."]}